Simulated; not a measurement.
{"material": "amorphous Ge₃₆Si₇Sb₅Se₄₃.₂Te₈.₈", "family": "chalcogenide glasses", "design": {"Ge": 36, "As": 0, "Sb": 5, "Si": 7, "Ga": 0, "chalcogens": {"Se": 83, "Te": 17}}, "nominal_atomic_percent": {"Ge": 36, "Si": 7, "Sb": 5, "Se": 43.16, "Te": 8.84}, "method": "One small cell of this glass, which a learned potential quenched from the melt. r²SCAN-D3 in the DFT code relaxed the atoms without spin, in a cell whose volume the potential had set, and HSE06 was run on the result. A gap lies between a cell's highest filled and lowest empty levels at Γ. The gap without tail states leaves about four orbitals per hundred atoms out of each band. The formation energy is from the elements' crystals, with no correction. The quench is many orders of magnitude faster than any real melt's, and the glass has no hydrogen or pores, so a deposited film may be denser or lighter. This composition may crystallise or unmix when it is really melted. In tests r²SCAN-D3 lowered the potential's resting cells by 20 to 75 meV/atom, so the potential's structures are approximate.", "check_against_measurements": "None of these values has been checked against measurements.", "atoms_in_the_cell": {"Ge": 29, "Sb": 4, "Se": 35, "Si": 6, "Te": 7}, "shows_crystalline_order": false, "formation_energy_ev_per_atom": -0.139, "r2scan_gap_ev": 0.598, "r2scan_gap_without_tail_states_ev": 1.434, "hse06_gap_ev": 0.919, "hse06_gap_without_tail_states_ev": 1.821, "relaxation": {"converged": true, "steps": 22, "energy_change_ev": -2.637, "largest_force_left_ev_per_angstrom": 0.038}, "structure_from_the_learned_potential": {"cubic_cell_side_angstrom": 13.266, "positions_angstrom": {"Ge": [[6.494, 6.031, 1.016], [1.166, 6.52, 10.526], [5.933, 2.631, 5.403], [8.702, 8.209, 11.137], [10.786, 11.822, 7.587], [1.996, 2.961, 6.11], [12.876, 3.763, 5.545], [8.759, 11.285, 0.429], [1.013, 0.309, 2.608], [1.424, 12.019, 8.094], [5.658, 3.275, 12.606], [9.828, 12.372, 9.91], [6.119, 9.317, 2.404], [7.936, 7.286, 7.508], [12.523, 3.625, 1.08], [8.564, 10.677, 11.272], [8.424, 7.338, 0.159], [4.022, 4.917, 8.844], [2.317, 2.515, 12.444], [1.111, 10.008, 5.062], [1.47, 11.328, 1.385], [12.013, 2.751, 3.453], [0.153, 7.77, 8.259], [2.394, 10.09, 10.463], [11.766, 7.272, 6.101], [13.149, 8.332, 2.329], [2.055, 4.999, 12.514], [2.901, 0.946, 10.594], [10.796, 12.858, 0.809]], "Sb": [[4.572, 4.054, 3.53], [2.956, 11.92, 12.384], [6.821, 6.698, 10.028], [4.089, 1.218, 6.771]], "Se": [[4.546, 5.583, 12.747], [3.597, 11.261, 8.703], [3.237, 7.865, 10.438], [2.379, 2.312, 3.767], [1.133, 5.217, 1.435], [1.072, 0.92, 9.024], [8.712, 1.245, 10.082], [7.008, 3.741, 1.402], [11.638, 3.533, 10.93], [13.077, 5.919, 4.558], [8.145, 4.504, 10.592], [9.686, 1.833, 0.451], [5.253, 8.958, 0.09], [6.647, 12.35, 0.961], [11.953, 0.319, 3.37], [6.319, 11.194, 10.617], [6.063, 8.514, 6.507], [2.21, 9.522, 2.902], [9.276, 6.697, 5.33], [10.743, 7.17, 10.333], [4.031, 1.973, 0.706], [1.332, 12.287, 5.703], [0.457, 1.475, 0.362], [9.23, 9.506, 7.86], [9.804, 0.538, 6.396], [6.573, 12.189, 7.354], [10.264, 5.79, 0.383], [8.313, 10.905, 4.558], [11.135, 4.038, 7.219], [7.457, 3.789, 6.902], [5.776, 6.892, 3.094], [8.745, 9.141, 1.76], [11.618, 13.029, 11.468], [6.899, 0.899, 4.04], [1.648, 4.505, 9.195]], "Si": [[10.369, 1.708, 11.553], [9.373, 4.439, 5.816], [7.503, 10.238, 6.581], [7.903, 12.893, 5.621], [10.165, 5.234, 11.428], [5.418, 11.13, 12.72]], "Te": [[3.543, 5.136, 6.012], [11.85, 9.545, 4.53], [9.507, 3.35, 3.574], [12.542, 10.253, 0.477], [2.218, 8.358, 6.701], [4.928, 2.219, 9.273], [13.104, 10.225, 9.417]]}}, "structure_relaxed_by_dft": {"cubic_cell_side_angstrom": 13.266, "positions_angstrom": {"Ge": [[6.176, 6.008, 1.13], [1.123, 6.486, 10.844], [5.969, 2.753, 5.622], [8.439, 8.083, 11.04], [11.054, 12.366, 7.78], [2.2, 3.208, 6.34], [13.038, 3.693, 5.729], [8.518, 11.226, 0.249], [1.177, 0.383, 2.051], [1.327, 11.94, 7.912], [5.871, 2.836, 12.942], [9.508, 12.468, 9.817], [5.829, 9.546, 2.39], [8.818, 7.496, 7.838], [12.891, 4.109, 1.489], [8.381, 10.574, 11.108], [8.111, 7.246, 0.122], [3.837, 4.798, 9.333], [2.226, 2.577, 12.468], [0.817, 10.342, 4.7], [0.819, 11.467, 0.758], [12.351, 2.703, 3.577], [0.393, 7.621, 7.766], [2.472, 9.908, 10.088], [11.941, 7.366, 5.769], [0.37, 8.189, 2.049], [2.322, 5.074, 12.73], [2.507, 0.952, 10.61], [10.706, 12.633, 0.786]], "Sb": [[4.535, 4.235, 3.859], [2.77, 11.809, 12.006], [6.857, 6.569, 9.547], [3.976, 1.28, 6.873]], "Se": [[4.767, 5.238, 12.48], [3.543, 11.239, 8.363], [3.292, 7.674, 10.242], [2.853, 2.208, 4.111], [1.935, 5.05, 1.806], [0.756, 0.742, 8.982], [8.359, 1.252, 10.424], [6.657, 3.797, 1.957], [11.421, 3.496, 11.227], [13.23, 5.749, 4.495], [7.912, 4.573, 10.918], [9.562, 1.613, 0.718], [4.787, 8.992, 0.195], [6.401, 12.37, 0.626], [12.296, 0.295, 3.261], [6.086, 10.823, 10.442], [6.722, 8.617, 6.978], [2.056, 10.194, 2.571], [9.588, 6.545, 5.436], [10.663, 7.136, 10.593], [3.894, 1.599, 0.572], [0.595, 12.51, 5.705], [0.191, 1.881, 0.29], [10.108, 10.064, 7.482], [10.117, 0.662, 6.156], [7.078, 12.361, 7.54], [9.918, 5.736, 0.621], [8.273, 11.075, 4.484], [11.382, 3.914, 7.451], [7.652, 3.85, 7.026], [5.465, 7.143, 3.054], [8.359, 9.121, 1.638], [11.387, 12.996, 11.514], [6.802, 0.988, 4.218], [1.422, 4.421, 9.475]], "Si": [[10.11, 1.649, 11.809], [9.663, 4.259, 5.946], [7.997, 10.427, 6.662], [8.117, 13.064, 5.608], [9.98, 5.228, 11.644], [5.22, 11.004, 12.525]], "Te": [[3.626, 5.408, 6.589], [11.787, 9.349, 3.923], [9.81, 3.226, 3.696], [12.672, 9.476, 13.099], [2.12, 8.521, 5.941], [4.736, 1.966, 9.567], [13.223, 10.013, 9.187]]}}, "run_times": ["a learned potential's quench at 0.5 K/ps in LAMMPS, 4 melts to a run, 4 runs (399 to 401 atoms): 4,878 to 7,381 s each on 4 vCPUs (AMD EPYC, Intel Xeon).", "a learned potential's quench of 6 small cells in LAMMPS (81 atoms): 300 s on 4 vCPUs (AMD EPYC).", "r²SCAN-D3 relaxation, 6 runs (78 to 81 atoms): 165 to 368 s each on 16 vCPUs (AMD EPYC, Intel Xeon).", "r²SCAN-D3 single point, 6 runs (78 to 81 atoms): 8 to 49 s each on 16 vCPUs (AMD EPYC, Intel Xeon).", "HSE06 single point, 6 runs (78 to 81 atoms): 28 to 46 s each on 16 vCPUs (AMD EPYC, Intel Xeon)."]}